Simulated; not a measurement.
{"series": "The 180° wall on (100), with the tetragonal pattern kept and the polar layers in register, moving so that each oxygen stays within its own tetrahedron of cations, with La in place of a cation paired with a vacancy of O, with a charge of +1, at (0, 0, 0) and (0.25, −0.25, −0.25) of the non-polar parent's cell, in a supercell of 192 sites", "what_changes": "the crystal", "about": "These values are gathered from the members' own records, and the series may have further members that aren't given here. A pair of members is compared in the methods that have both. The methods disagree on it if two put it in opposite orders, each by more than any stated margin, and it's otherwise too close to tell if one is within that margin. Signs are counted likewise. A percentage is null where the mean size is within the margin. Agreement between methods doesn't show that they're right.", "quantities": [{"quantity": "the defect's binding energy to the wall, in eV", "methods_and_checks": ["Plane-wave PAW DFT at 0 K in the DFT code. The structures are r²SCAN+rVV10's, and the other methods are single points on those, scaled to their own lattices. No measured binding energy was found. In cells of 1.5 to 2.25 times the area, those of 54 cases in wurtzites changed on average by 7% of their mean size (one more took another form), three in PbTiO₃ by 27% and nine in HfO₂ by 23%."], "members": [{"member": "HfO₂", "note": "From 3 of its places all or part of the flat wall leant or moved, as it relaxed or in the search for lower forms. A free wall's step shifts one domain by 0.7 Å against the other. The fixed cell hinders that, which favours places midway through a step. The clean barrier in this cell is 12% below that of the same wall in its narrowest cell, for equal areas. At its lowest place the wall is partway through a step. Holding it there costs more for a larger area, so the binding depends on the defects' spacing.", "r²SCAN+rVV10": 0.183, "r²SCAN": 0.119, "PBEsol": 0.159, "LDA": 0.222, "HSE06": 0.095}, {"member": "Hf₀.₅Zr₀.₅O₂ (ordered, in planes that alternate along c)", "note": "In 1 of the 11 states, which are marked below, an atom has entered the vacancy's cage of counter-ions or gone over halfway to its site, or lies over 1.8 Å off the clean wall's path. Their energies include that hop, so no binding, barrier or difference between the domains is given that would rest on them. From 3 of its places all or part of the flat wall leant or moved, as it relaxed or in the search for lower forms. A free wall's step shifts one domain by 0.6 Å against the other. The fixed cell hinders that, which favours places midway through a step. The clean barrier in this cell is 11% below that of the same wall in its narrowest cell, for equal areas. At its lowest place the wall is partway through a step. Holding it there costs more for a larger area, so the binding depends on the defects' spacing.", "r²SCAN+rVV10": 0.359, "r²SCAN": 0.293, "PBEsol": 0.303, "LDA": 0.37, "HSE06": 0.235}], "agreement": {"margin": 0.02, "all methods": {"on_each_member's_sign": {"agree": 2, "disagree": 0}, "on_each_pair's_order": {"agree": 1, "disagree": 0}}, "r²SCAN against r²SCAN+rVV10": {"on_each_member's_sign": {"agree": 2, "disagree": 0}, "on_each_pair's_order": {"agree": 1, "disagree": 0}, "mean_difference": -0.065, "mean_absolute_difference_as_percent_of_the_mean_size": 24.0, "mean_absolute_difference_in_changes_between_members_as_percent_of_their_mean_size": 1.1}, "PBEsol against r²SCAN+rVV10": {"on_each_member's_sign": {"agree": 2, "disagree": 0}, "on_each_pair's_order": {"agree": 1, "disagree": 0}, "mean_difference": -0.04, "mean_absolute_difference_as_percent_of_the_mean_size": 14.8, "mean_absolute_difference_in_changes_between_members_as_percent_of_their_mean_size": 18.2}, "LDA against r²SCAN+rVV10": {"on_each_member's_sign": {"agree": 2, "disagree": 0}, "on_each_pair's_order": {"agree": 1, "disagree": 0}, "mean_difference": 0.025, "mean_absolute_difference_as_percent_of_the_mean_size": 9.2, "mean_absolute_difference_in_changes_between_members_as_percent_of_their_mean_size": 15.9}, "HSE06 against r²SCAN+rVV10": {"on_each_member's_sign": {"agree": 2, "disagree": 0}, "on_each_pair's_order": {"agree": 1, "disagree": 0}, "mean_difference": -0.106, "mean_absolute_difference_as_percent_of_the_mean_size": 39.1, "mean_absolute_difference_in_changes_between_members_as_percent_of_their_mean_size": 20.5}}}]}